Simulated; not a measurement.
{"property": "nucleation of a metal on a surface: a small cluster, flat against heaped", "metal": "Bi", "atoms": 3, "substrate": "bare β-Mo₂N(001)", "series": ["Bi clusters on bare β-Mo₂N(001), by the number of atoms", "Clusters of 3 atoms on bare β-Mo₂N(001), by the metal", "Clusters of 3 Bi atoms, by the substrate"], "slab": "The slab was cut from the bulk crystal, with 4 atomic layers. The lowest 2 are held at the bulk's places. Its cell has 96 atoms. In r²SCAN+rVV10 this slab is slightly lower with weak magnetic moments, which may be an artefact of the functional.", "method": "Plane-wave PAW DFT, with a dipole correction, a 3×3 k-mesh and 0.15 eV of Gaussian smearing, from which the energies are extrapolated to none. PBEsol (cutoff 510 eV) chose the structures. r²SCAN+rVV10 (510 eV) and RPBE (510 eV) relaxed those again wherever they give a value, with no wider search. All are on r²SCAN+rVV10's lattice. In the DFT code each final energy had a search for lower electronic states with collinear spins, which doesn't try every magnetic order. There is no spin–orbit, zero-point or thermal term, and no vibrations were calculated. The free atom is in each method's lowest state, which needn't be the real atom's.", "search": "The learned potentials PET-MAD-S v1.6.0 and PET-OMat-S v1.0.0 (with D3) and a third one relaxed 370 random, grown and altered starts, and any that split or came within 4.3 Å of its periodic image was dropped. PBEsol at 450 eV on a 2×2 k-mesh shifted off Γ began to relax 11 of their low structures, and went on with 5, of which 2 had the full settings. A potential also chose some of the relaxations' steps, but every structure here ends on DFT's own forces (at most 0.06 eV/Å, or 0.08 in the other relaxed methods).", "definitions": "A cluster is heaped if an atom sits on top of others, or stands over 1.2 Å above one and clearly further from the slab, so an upright one counts. Any other is called flat, and can be tilted, puckered or even three-dimensional. Either may be a saddle. One under which a bond of the slab has parted counts apart, as reacted. Reactions, alloying and defects weren't searched for. But for their difference, the energies are of the lower of flat and heaped, and a positive binding is a gain.", "known_errors": "This method missed our own marks against measurements. In r²SCAN+rVV10, dimers' binding on metals had a median error of 47% (0.09 eV; always guessing the measured median gives 34%), too strong in 6 of 14, with the right sign in 10 of 11 changes over 0.1 eV. Lone atoms' binding, nearly all on metals, had a median error of 26% (0.53 eV; always guessing the measured median gives 15%), too strong in 21 of 26, with the right sign in 48 of 62 changes over 0.1 eV. Whether the flat cluster of six is the lower gave the observed wetting in 50 of 59 pairs, and wrongly said 'wets' in 9 and 'does not wet' in 0, while guessing that metals alone are wetted gets 50. No nitride, silica or passivated face was among these. A search of twice the effort from another seed, on 25 random pairs of this sort, ended over 0.1 eV lower for 8 of 129 structures and as much higher for 1 (by at most 1.2 eV, or 11% of that one's binding against free atoms). It found 6 forms that the first hadn't, and missed 3. With a denser mesh (and a metal one layer thicker) or a wider sheet, the binding per atom of 12 clusters of four against free atoms moved by at most 0.09 eV (2%). Heaped less flat moved by at most 0.11 eV (10% of its mean size), but for one case whose new search missed the lowest heap, by 2.0 eV.", "doubts": ["Some of these results are doubtful; see the notes after them."], "energies_eV": {"binding per atom, against lone adatoms": {"PBEsol": -0.45, "r²SCAN+rVV10": -0.48, "RPBE": -0.41}, "binding of the last atom, against a lone adatom": {"PBEsol": 0.01, "r²SCAN+rVV10": -0.04, "RPBE": 0.0}, "binding per atom, against free atoms": {"PBEsol": 4.02, "r²SCAN+rVV10": 3.71, "RPBE": 2.98}}, "agreement_on_the_sign": {"binding per atom, against lone adatoms": "all 3 methods agree"}, "forms_not_found": {"heaped": "Of the heaped structures that PBEsol followed, 2 fell apart."}, "structures_in_PBEsol": {"surface_cell_ang": [[12.01, 0.0], [0.0, 12.01]], "flat": {"shape": "planar", "raised_atoms": 0, "distances_between_neighbours_ang": [3.41, 3.42], "each_atom's_nearest_in_the_slab_ang": ["Mo 2.91, Mo 2.96, Mo 2.97, Mo 3.04", "N 2.58, Mo 2.85", "Mo 2.91, Mo 2.96, Mo 2.97, Mo 3.04"], "heights_over_the_clean_slab's_highest_atom_but_H_ang": [1.83, 2.09, 1.83], "largest_move_of_a_slab_atom_but_H_ang": 0.4, "bader_charge_e": -0.28, "atoms'_Hirshfeld_moments_muB": [0.0, 0.0, 0.0], "moment_of_the_cell_muB": 0.0, "work_function_eV": 4.06, "binding_within_the_cluster_lifted_off_and_frozen_eV": 3.12, "binding_of_that_frozen_cluster_to_the_slab_eV": 8.95, "distance_to_its_periodic_image_ang": 8.7, "atoms_from_its_middle_ang": ["Bi -0.77 -2.07 -0.09", "Bi -1.29 1.30 0.17", "Bi 2.07 0.77 -0.09"], "nearest_slab_atoms_ang": ["N -0.79 0.79 -2.31", "Mo -2.30 2.30 -2.30", "Mo -2.38 -0.78 -2.15", "Mo 0.78 2.37 -2.15", "Mo 0.70 -0.70 -2.26", "Mo 3.66 -0.62 -2.17", "Mo 0.62 -3.66 -2.17", "Mo 3.65 2.27 -2.21", "Mo -2.27 -3.65 -2.21"]}}, "lone_adatom": {"binding_against_the_free_atom_eV": {"PBEsol": 4.47, "r²SCAN+rVV10": 4.18, "RPBE": 3.39}, "in_PBEsol": {"each_atom's_nearest_in_the_slab_ang": ["Mo 2.89, Mo 2.89, Mo 2.93, Mo 2.93"], "heights_over_the_clean_slab's_highest_atom_but_H_ang": [1.75], "largest_move_of_a_slab_atom_but_H_ang": 0.07, "bader_charge_e": -0.26, "atoms'_Hirshfeld_moments_muB": [0.0], "moment_of_the_cell_muB": 0.0, "work_function_eV": 4.11}}, "free_atom's_unpaired_electrons": {"PBEsol": 3.0, "r²SCAN+rVV10": 3.0, "RPBE": 3.0}, "clean_slab_in_PBEsol": {"work_function_eV": 3.91}, "other_runs": "Those of the lone adatom, the clean slab and the other references are in this pair's record of two atoms, and each smaller cluster's in its own.", "notes_on_the_results": {"doubts": ["The clean slab is magnetic in r²SCAN+rVV10, which may be an artefact, and the energies there include whatever of that magnetism the metal quenches."]}, "run_times": ["relaxations with a learned potential, and not DFT, 3 runs (99 atoms): 1 to 13 s each on one shared H100.", "search for a cluster's structures on the learned potential PET-MAD-S v1.6.0 (99 atoms): 816 s on 8 vCPUs (AMD EPYC).", "search for a cluster's structures on the learned potential PET-OMat-S v1.0.0 (99 atoms): 403 s on 8 vCPUs (Intel Xeon).", "PBEsol points of a first look at a cluster, in the DFT code, 4 runs (99 atoms): 71 to 112 s each on 8 vCPUs (AMD EPYC, AMD EPYC 9755, Intel Xeon).", "PBEsol points of a first look at a cluster (first steps chosen on PET-OMat-S v1.0.0, corrected to them), in the DFT code, 3 runs (99 atoms): 91 to 128 s each on 8 vCPUs (AMD EPYC, AMD EPYC 9755).", "PBEsol points of a first look at a cluster (first steps chosen on PET-MAD-S v1.6.0, corrected to them), in the DFT code, 4 runs (99 atoms): 127 to 197 s each on 8 vCPUs (AMD EPYC, Intel Xeon).", "PBEsol points that relax a cluster, in the DFT code, 3 runs (99 atoms): 95 to 726 s each on 8 vCPUs (AMD EPYC, Intel Xeon).", "PBEsol points that relax a cluster (first steps chosen on PET-MAD-S v1.6.0, corrected to them), in the DFT code, 2 runs (99 atoms): 345 to 514 s each on 8 vCPUs (Intel Xeon).", "PBEsol points that relax a cluster, with the search for lower states, in the DFT code (99 atoms): 837 s on 32 vCPUs (Intel Xeon).", "PBEsol points that relax a cluster, with the search for lower states (first steps chosen on PET-MAD-S v1.6.0, corrected to them), in the DFT code (99 atoms): 361 s on 32 vCPUs (AMD EPYC).", "r²SCAN+rVV10 points that relax a cluster, with the search for lower states (first steps chosen on PET-MAD-S v1.6.0, corrected to them), in the DFT code (99 atoms): 849 s on 32 vCPUs (AMD EPYC).", "RPBE points that relax a cluster, with the search for lower states (first steps chosen on PET-MAD-S v1.6.0, corrected to them), in the DFT code (99 atoms): 560 s on 32 vCPUs (AMD EPYC).", "PBEsol single points of a cluster lifted off its slab, with the search for lower states, in the DFT code (3 atoms): 23 s on 8 vCPUs (AMD EPYC 9755)."]}